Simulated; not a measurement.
{"series": "Adsorption of water and the alcohols, ROH, on α-cristobalite SiO₂(101) with 2.4 OSiMe₃ and 2.4 OH per nm², beyond DFT", "what_changes": "the group R", "about": "These values are gathered from the members' own records, and the series may have further members that aren't given here. A pair of members is compared in the methods that have both. The methods disagree on it if two put it in opposite orders, each by more than any stated margin, and it's otherwise too close to tell if one is within that margin. Signs are counted likewise. A percentage is null where the mean size is within the margin. Agreement between methods doesn't show that they're right.", "quantities": [{"quantity": "adsorption energy, in eV", "methods_and_checks": ["Plane-wave PAW DFT, with one adsorbate in a periodic slab's cell. A learned potential proposed the poses, r²SCAN+rVV10 relaxed the best, and the other functionals took its lowest structure, which they relaxed again on metals and left as it was elsewhere, so another form may be lower in them. Each value is for the lowest structure found in which the adsorbate stays whole, counted from the clean slab and the free adsorbate, and is negative for binding. A member that reacted in every start, or in effect in its lowest structure, is missing. Reactions weren't searched for and no barrier was calculated, so a member with no remark on a lower product may be only metastable too. Members can also differ in their cell, as each one's coverage shows, and unlike surfaces in their slab's thickness and in how fully they're ended. The methods beyond DFT are single points on r²SCAN+rVV10's structures. The RPA takes the whole slab and PBEsol's orbitals, and rSE adds renormalised single excitations. A CCSD(T)-corrected value is RPA+rSE's on the slab, or failing that r²SCAN+rVV10's, plus CCSD(T)'s difference from it on a capped cluster."], "members": [{"member": "H2O", "note": "0.6 per nm²; hydrogen-bonded, reaching below the outermost atoms; in r²SCAN+rVV10 its class is unchecked against measurements; in CCSD(T) its class is unchecked against measurements", "CCSD(T)-corrected": -0.71, "RPA+rSE": -0.76, "RPA": -0.6, "r²SCAN+rVV10": -0.82, "rev-vdW-DF2": -0.74, "RPBE-D3": -0.63, "HSE06-D3": -0.74, "ωB97M-V": -0.75}, {"member": "MeOH", "note": "0.6 per nm²; hydrogen-bonded, reaching below the outermost atoms; in r²SCAN+rVV10 its class is unchecked against measurements; in CCSD(T) its class is unchecked against measurements", "CCSD(T)-corrected": -0.69, "RPA+rSE": -0.74, "RPA": -0.59, "r²SCAN+rVV10": -0.77, "rev-vdW-DF2": -0.71, "RPBE-D3": -0.64, "HSE06-D3": -0.72, "ωB97M-V": -0.76}, {"member": "EtOH", "note": "0.6 per nm²; hydrogen-bonded, reaching below the outermost atoms; in r²SCAN+rVV10 its class is unchecked against measurements; in CCSD(T) its class is unchecked against measurements", "CCSD(T)-corrected": -0.73, "RPA+rSE": -0.78, "RPA": -0.61, "r²SCAN+rVV10": -0.81, "rev-vdW-DF2": -0.74, "RPBE-D3": -0.67, "HSE06-D3": -0.77, "ωB97M-V": -0.81}], "agreement": {"margin": 0.05, "all methods": {"on_each_member's_sign": {"agree": 3, "disagree": 0}, "on_each_pair's_order": {"agree": 0, "disagree": 0, "too_close_to_tell": 3}}, "RPA+rSE against CCSD(T)-corrected": {"on_each_member's_sign": {"agree": 3, "disagree": 0}, "on_each_pair's_order": {"agree": 0, "disagree": 0, "too_close_to_tell": 3}, "mean_difference": -0.05, "mean_absolute_difference_as_percent_of_the_mean_size": 7.0, "mean_absolute_difference_in_changes_between_members_as_percent_of_their_mean_size": null}, "RPA against CCSD(T)-corrected": {"on_each_member's_sign": {"agree": 3, "disagree": 0}, "on_each_pair's_order": {"agree": 0, "disagree": 0, "too_close_to_tell": 3}, "mean_difference": 0.11, "mean_absolute_difference_as_percent_of_the_mean_size": 15.5, "mean_absolute_difference_in_changes_between_members_as_percent_of_their_mean_size": null}, "r²SCAN+rVV10 against CCSD(T)-corrected": {"on_each_member's_sign": {"agree": 3, "disagree": 0}, "on_each_pair's_order": {"agree": 0, "disagree": 0, "too_close_to_tell": 3}, "mean_difference": -0.09, "mean_absolute_difference_as_percent_of_the_mean_size": 12.7, "mean_absolute_difference_in_changes_between_members_as_percent_of_their_mean_size": null}, "rev-vdW-DF2 against CCSD(T)-corrected": {"on_each_member's_sign": {"agree": 3, "disagree": 0}, "on_each_pair's_order": {"agree": 0, "disagree": 0, "too_close_to_tell": 3}, "mean_difference": -0.02, "mean_absolute_difference_as_percent_of_the_mean_size": 2.8, "mean_absolute_difference_in_changes_between_members_as_percent_of_their_mean_size": null}, "RPBE-D3 against CCSD(T)-corrected": {"on_each_member's_sign": {"agree": 3, "disagree": 0}, "on_each_pair's_order": {"agree": 0, "disagree": 0, "too_close_to_tell": 3}, "mean_difference": 0.0633, "mean_absolute_difference_as_percent_of_the_mean_size": 8.9, "mean_absolute_difference_in_changes_between_members_as_percent_of_their_mean_size": null}, "HSE06-D3 against CCSD(T)-corrected": {"on_each_member's_sign": {"agree": 3, "disagree": 0}, "on_each_pair's_order": {"agree": 0, "disagree": 0, "too_close_to_tell": 3}, "mean_difference": -0.0333, "mean_absolute_difference_as_percent_of_the_mean_size": 4.7, "mean_absolute_difference_in_changes_between_members_as_percent_of_their_mean_size": null}, "ωB97M-V against CCSD(T)-corrected": {"on_each_member's_sign": {"agree": 3, "disagree": 0}, "on_each_pair's_order": {"agree": 0, "disagree": 0, "too_close_to_tell": 3}, "mean_difference": -0.0633, "mean_absolute_difference_as_percent_of_the_mean_size": 8.9, "mean_absolute_difference_in_changes_between_members_as_percent_of_their_mean_size": null}}}]}